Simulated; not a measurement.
{"material": "amorphous Si₃N₄ on 4H-SiC(0001), slab 3 of 3", "what": "A dielectric film's permittivity, and the inverse capacitance of its ideal interface, calculated in r²SCAN+rVV10", "check_against_measurements": "Neither the interface capacitance nor the permittivity was checked against measurements on such a channel. On six capacitors the same method's interface capacitance failed its check, doing worse than guessing. So it is only this model interface's, and shouldn't be taken for a real device's.", "starting_cell": "A slab has 16 Å of the channel, at r²SCAN's lattice from VASP, under 13 Å of the insulator, in a cell of 57 Å² with vacuum on both sides. Hydrogen closes the channel's back, and one of its deep planes is held. The film is one small network of tetrahedra, which stands in for the glass but repeats with the cell. Its own bonds all join a cation to an anion, hydrogen closes its top, and the interface is abrupt, with no interlayer. The channel has 7 cut bonds. By our own rule, those of its less electronegative atoms go to the film's anions, and any others to its cations. 16 networks were annealed by switching bonds under a model of springs. The learned potential PET-MAD relaxed 12 of low energy, of which 11 kept their bonds. r²SCAN in our DFT code (PAW, 500 eV) relaxed the lowest 3 of those to 0.04 eV/Å. The runs that made it aren't among those below.", "relaxation": "r²SCAN+rVV10 in our DFT code relaxed that cell again, to 0.01 eV/Å, on r²SCAN's lattice, at which it leaves the channel in slight tension (about 0.6% in Ge), with no spin and with only its lowest 3 Å held. No atom moved more than 0.05 Å. It wasn't searched for unstable modes.", "with_frozen_ions": {"method": "r²SCAN+rVV10, with holes drawn in by a charged sheet over the film. The ions are frozen.", "program": "our DFT code", "no_value": "The gate changed the filling of the film's own levels by more than our limit, which is 2% of the added carriers. That says nothing of a real stack's leakage, since this functional's gaps are too narrow and the levels may belong to the film's cut faces."}, "structure": {"about": "As relaxed above.", "cell_in_the_plane_A": [[8.139, 0.0], [4.069, 7.048]], "symbols": "Si Si Si Si Si Si Si C C C C C C C Si Si Si Si Si Si Si C C C C C C C Si Si Si Si Si Si Si C C C C C C C Si Si Si Si Si Si Si C C C C C C C Si Si Si Si Si Si Si C C C C C C C Si Si Si Si Si Si Si C C C C C C C Si Si Si Si Si Si Si C C C C C C C H H H H H H H Si Si Si Si Si Si Si Si Si Si Si Si Si Si Si Si Si Si Si Si Si Si Si Si Si Si Si Si Si Si N N N N N N N N N N N N N N N N N N N N N N N N N N N N N N N N N N N N N N N N N N H H H H H H H", "positions_A": "12.17 7.02 23.40; 2.36 2.02 23.25; 5.24 0.99 23.25; 4.68 4.00 23.34; 7.61 3.04 23.29; 6.88 6.04 23.42; 9.89 5.07 23.19; 3.48 0.65 22.70; 2.93 3.70 22.63; 5.85 2.67 22.67; 5.19 5.70 22.70; 8.73 1.65 22.73; 8.11 4.74 22.66; 10.48 6.73 22.63; 3.48 0.65 20.80; 2.92 3.70 20.77; 5.83 2.68 20.78; 5.21 5.70 20.81; 8.72 1.67 20.81; 8.12 4.72 20.79; 10.47 6.72 20.76; 1.74 0.33 20.17; 4.08 2.34 20.17; 3.49 5.38 20.14; 6.99 1.35 20.15; 6.38 4.37 20.16; 9.30 3.36 20.18; 8.72 6.38 20.15; 1.74 0.33 18.28; 4.07 2.34 18.27; 3.49 5.37 18.26; 6.98 1.35 18.26; 6.39 4.37 18.27; 9.30 3.36 18.28; 8.72 6.38 18.27; 3.48 0.67 17.64; 2.91 3.69 17.64; 5.81 2.69 17.64; 5.23 5.71 17.63; 8.72 1.68 17.64; 8.14 4.70 17.64; 10.46 6.72 17.63; 3.49 0.67 15.75; 2.91 3.69 15.76; 5.81 2.69 15.75; 5.23 5.71 15.75; 8.72 1.68 15.75; 8.14 4.70 15.76; 10.46 6.71 15.75; 0.00 0.00 15.13; 2.33 2.01 15.12; 5.23 1.01 15.13; 4.65 4.03 15.13; 7.56 3.02 15.13; 6.98 6.04 15.13; 9.88 5.03 15.13; 4.07 7.05 13.24; 2.33 2.01 13.24; 5.23 1.01 13.24; 4.65 4.03 13.24; 7.56 3.02 13.24; 6.98 6.04 13.24; 9.88 5.03 13.24; 3.49 0.67 12.60; 2.91 3.69 12.60; 5.81 2.69 12.60; 5.23 5.71 12.60; 8.72 1.68 12.60; 8.14 4.70 12.60; 10.46 6.71 12.60; 3.49 0.67 10.72; 2.91 3.69 10.72; 5.81 2.69 10.72; 5.23 5.71 10.72; 8.72 1.68 10.72; 8.14 4.70 10.72; 10.46 6.71 10.72; 1.74 0.34 10.09; 4.07 2.35 10.09; 3.49 5.37 10.09; 6.98 1.34 10.09; 6.39 4.36 10.09; 9.30 3.36 10.09; 8.72 6.38 10.09; 1.74 0.34 8.20; 4.07 2.35 8.20; 3.49 5.37 8.20; 6.98 1.34 8.20; 6.39 4.36 8.20; 9.30 3.36 8.20; 8.72 6.38 8.20; 3.49 0.67 7.60; 2.91 3.69 7.60; 5.81 2.69 7.60; 5.23 5.71 7.60; 8.72 1.68 7.60; 8.14 4.70 7.60; 10.46 6.71 7.60; 3.49 0.67 6.50; 2.91 3.69 6.50; 5.81 2.69 6.50; 5.23 5.71 6.50; 8.72 1.68 6.50; 8.14 4.70 6.50; 10.46 6.71 6.50; 4.19 2.20 25.62; 10.47 5.89 34.78; 3.89 0.32 32.48; 9.17 6.04 30.35; 8.55 4.77 27.71; 4.07 0.50 27.94; 5.00 5.95 36.32; 2.14 2.26 30.98; 1.26 0.71 28.67; 1.88 1.61 36.81; 4.44 1.33 37.77; 6.99 3.99 37.88; 8.56 3.77 35.37; 7.65 6.57 35.43; 8.83 4.40 32.70; 5.80 6.24 31.21; 10.15 6.61 25.71; 5.94 4.52 33.90; 5.78 4.07 28.80; 7.16 1.27 36.35; 2.92 3.14 28.13; 7.63 3.75 30.35; 5.07 1.99 30.67; 3.62 3.46 35.61; 5.37 1.55 33.93; 6.52 4.22 25.70; 3.48 4.72 31.92; 5.21 6.74 26.28; 3.69 6.00 29.17; 9.54 3.50 25.49; 6.38 2.63 29.72; 10.83 5.71 30.61; 6.19 5.73 35.11; 8.85 3.16 31.50; 9.15 6.34 27.18; 7.64 3.90 33.84; 9.94 5.08 24.90; 4.59 0.54 29.66; 4.18 2.90 37.16; 4.12 2.11 27.32; 8.29 5.80 31.86; 11.97 6.92 25.17; 2.03 2.14 29.26; 3.27 0.53 36.79; 8.70 4.72 29.36; 6.06 0.79 37.57; 4.93 3.69 25.10; 10.43 4.87 33.27; 6.57 0.65 34.81; 3.59 5.19 35.71; 4.07 4.38 28.59; 7.45 3.02 36.49; 4.95 3.16 34.44; 2.51 2.23 24.98; 5.69 5.17 37.72; 2.43 0.71 31.74; 3.96 0.56 34.14; 7.83 3.26 25.02; 2.38 0.12 27.52; 8.97 5.45 35.58; 12.14 7.01 27.73; 0.54 0.54 36.63; 1.94 2.86 35.55; 9.72 3.63 27.14; 6.37 4.97 30.21; 5.07 5.27 32.52; 6.50 5.89 25.16; 5.35 1.27 32.21; 6.84 4.26 27.40; 4.78 6.96 30.06; 5.19 0.90 25.00; 3.65 3.10 31.22; 10.52 7.32 38.34; 5.65 5.75 38.56; 4.42 3.70 37.75; 6.61 3.09 38.99; 8.21 4.74 38.29; 1.77 2.21 38.16; 4.13 1.23 39.21"}, "run_times": ["r²SCAN+rVV10 relaxation of the stack in our DFT code (184 atoms): 165 s on 32 vCPUs (AMD EPYC).", "r²SCAN+rVV10 gating of the stack in our DFT code, with no result: 561 s on 16 vCPUs (AMD EPYC)."]}